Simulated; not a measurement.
{"formula": "La10As3Se7", "space_group": "C2/m", "property": "plasma frequency and Fermi velocity", "method": {"name": "r²SCAN+rVV10", "program": "The DFT code and BoltzTraP2 26.3.1", "known_error": "In our tests on 28 metals, its plasma frequencies missed the measured ones by 13% in the median and were mostly too high, most of all in the magnets Fe and FeSn, at 1.7 and 2.6 times the measured."}, "notes": ["BoltzTraP2 interpolated the bands from 13610 irreducible k-points. The sums over the Fermi surface are at 300 K, without spin–orbit coupling. The plasma frequency is Drude's, unscreened. All electrons are taken to have one mean free path λ, which isn't calculated. Correlations that make electrons heavier are left out."], "structure": {"cell": {"a": 7.475, "b": 21.61, "c": 7.482, "beta": 109.47}, "sites": [["La", "4i", 0.2465, 0, 0.7544], ["La", "8j", 0.2501, 0.0998, 0.2497], ["La", "8j", 0.2499, 0.2989, 0.2569], ["As", "2a", 0, 0, 0], ["As", "4h", 0, 0.3008, 0.5], ["Se", "2d", 0, 0.5, 0.5], ["Se", "4g", 0, 0.2, 0], ["Se", "4g", 0, 0.3996, 0], ["Se", "4h", 0, 0.0997, 0.5]], "relaxed_in": "r²SCAN+rVV10", "starting_structure": "a guess, made by putting other elements into another crystal's structure, and relaxing or resizing it with learned potentials"}, "values": {"plasma_frequency_eV": 4.31, "rms_fermi_velocity_1e5_m_per_s": 6.62, "resistivity_times_mean_free_path_1e-16_ohm_m2": 18.2, "lowest_plasma_frequency_eV": 4.12, "highest_plasma_frequency_eV": 4.44, "resistivity_times_mean_free_path_along_best_axis_1e-16_ohm_m2": 17.5, "resistivity_times_mean_free_path_along_worst_axis_1e-16_ohm_m2": 19.6}, "ground_state": {"method": "r²SCAN+rVV10", "program": "dft", "energy_above_hull_meV_per_atom": 1, "magnetic_order": "none"}, "notes_on_the_results": {"notes": ["The plasma frequency is 4.44 eV along b, 4.36 at 18° from the normal to the bc plane and 4.12 at 18° from c, with a root mean square of 4.31. On their own k-mesh, these sums have 0.46 states per eV and atom at the Fermi level.", "The resistivity times λ is 17.5 × 10⁻¹⁶ Ω m² along b, 17.7 at 14° from [101] and 19.6 at 14° from [10−1], with a harmonic mean of 18.2."]}, "run_times": {"this_property": ["r²SCAN+rVV10 single point with band energies, 33 runs (20 atoms, 108 k-points): from 41 s (bands at 56 k-points) to 6.6 min (bands at 781 k-points) on 16 vCPUs, summing to 1.7 h.", "BoltzTraP2, band interpolation and Boltzmann transport, 5 runs (20 atoms, 10 bands): from 3 s (122 irreducible k-points) to 26 s (2,343 irreducible k-points) on 4 vCPUs (Intel Xeon), summing to 43 s.", "BoltzTraP2, band interpolation and Boltzmann transport, 2 runs (20 atoms, 10 bands): 95 s (5,858 irreducible k-points) and 12 min (13,610 irreducible k-points) on 32 vCPUs.", "Together these used 34 vCPU-hours."]}}